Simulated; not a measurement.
{"material": "P-6m2 WC(11-20) on Fdd2 Ag₂O₃(010)", "family": "metals on semiconductors and insulators", "design": {"substrate": "Ag2O3", "film": "WC", "fit": 1}, "method": "One abrupt interface between two stoichiometric slabs in vacuum, at 0 K, with the film strained to the substrate. Indices are on the axes of each space group's standard setting. Each crystal was relaxed beforehand in r²SCAN+rVV10 in VASP. The learned potential PET-MAD ranked its faces and endings, and with D3 chose the arrangement, and but for magnetic metals and some other magnets set the film's thinning and inner displacements and each slab's far face, which DFT holds as they are. r²SCAN+rVV10 in our DFT code (PAW, 480 eV, dipole correction) relaxed up to 6 Å on each side of the interface, and the same atoms of each slab alone, for up to three pairs of endings. The values are those of the pair with the highest work of separation less the cost of its two cuts, which is the potential's less what the bare slabs gain in DFT. Band edges are those of the unstrained bulk crystals in HSE06, plus any spin–orbit shift from r²SCAN in VASP, lined up by the atoms' potentials in each slab's middle, and followed to the interface along any field there.", "check_against_measurements": {"summary": "The barriers were compared with published measurements on 249 pairs, whatever face was measured and with a pair's two barriers related by its measured gap, and were 0.45 eV off for electrons and 0.53 for holes (root mean square), with the largest misses on wide gaps. Their differences between two substrates under one metal beat predicting none, though for electrons only narrowly without the gaps of over 5 eV, but those between two metals on one substrate didn't: they were 0.44 eV off against 0.38, though 70% of those measured at 0.2 eV or more had the right sign. The works were compared with those of 62 pairs, mostly from liquid drops on ceramics or glass and then raised by 28% (the median by which the solid metals' calculated surface energies exceed their liquids' measured surface tensions), and were 0.76 J/m² too high on average, most of all on nitrides, SiC and diamond, and their differences were worse than predicting none (1.04 against 0.54 J/m²). The dipole is unchecked. Where two metals' barriers were calculated to differ by 0.65 eV or more, the measured difference was typically a third of that, so a ranking of metals is the calculation's, and may not hold in real contacts. The 25 electron barriers that were calculated at 0.6 eV or less, with 1.5 eV or more for holes, were 0.5 eV too low on average. About a fifth of the library was added after this comparison: most of its magnets, ordered alloys and semimetals, every crystal of over 24 atoms, and those with Pr, Nd or a noble gas. Eleven electron barriers with those metals, seven of them Cr's, were then 0.77 eV off, or 0.43 without Cr on BN, which was 2.2 eV too low. Three more were stopped unfinished.", "properties": {"electron barrier": {"bar": "missed, with an error in a change of substrate of 0.63 eV, against a bar of 0.40 and 1.31 for predicting no change", "least_change_taken_as_resolved": "0.65 eV"}, "hole barrier": {"bar": "missed, with an error in a change of substrate of 0.80 eV, against a bar of 0.40 and 1.71 for predicting no change", "least_change_taken_as_resolved": "0.8 eV"}}, "failed": {"a barrier's change between two metals on one substrate": "an error of 0.44 eV, against a bar of 0.40 and 0.38 for predicting no change", "work of separation": "an error in a change of 1.04 J/m², against a bar of 0.45 and 0.54 for predicting no change"}}, "known_limit": "Against measurements of liquid metals on crystals with a gap, this method's works of separation did worse than predicting no change. They are those of ideal, clean faces, and can be many times the measured ones, above all on diamond, SiC and nitrides. Our DFT code often warns that a k-mesh, which is shifted off Γ, lacks the crystal's symmetry. For 107 bulk crystals with that warning, the HSE06 gaps were within 0.1 eV of VASP's. Its effect on the slabs is untested.", "warnings": ["Nothing tests how far the two crystals would react in time, or whether this interface could be grown. Other faces, endings or oxygen contents can give very different values."], "caution": "Some of these results are doubtful; see the notes after them.", "substrate": {"formula": "Ag2O3", "space_group": "Fdd2", "lattice_lengths_A": [10.478, 12.9, 3.621], "face": "(010)", "cells_in_the_ending": 1, "outer_planes_before_relaxing": "O, Ag at 0.5 Å, O at 1.1 Å, Ag at 1.7 Å", "on_the_relaxed_bare_face": "each element's outermost atom lies at a depth of 0.0 Å for O and 0.5 Å for Ag", "hse06_gap_eV": 1.7, "r2scan_rvv10_gap_without_spin_orbit_coupling_eV": 0.71, "spin_orbit_coupling_included": true, "bare_ionisation_energy_eV": 7.61, "bare_electron_affinity_eV": 5.91}, "film": {"formula": "WC", "space_group": "P-6m2", "lattice_lengths_A": [2.905, 2.905, 2.833], "face": "(11-20)", "cells_in_the_ending": 1, "outer_planes_before_relaxing": "WC, WC at 1.5 Å, WC at 2.9 Å", "on_the_relaxed_bare_face": "each element's outermost atom lies at a depth of 0.0 Å for W and 0.1 Å for C", "note": "The lattice lengths are the unstrained crystal's, and the bare levels the strained film's.", "bare_work_function_eV": 4.92}, "fit": "4 cells of WC(11-20) on 3 of Ag₂O₃(010), with [1-102] along [103], in 56.9 Å² and 169 atoms; the film is strained by +4.1% and −4.1% in the plane and −0.1% along its normal", "values": {"electron_barrier_eV": 0.31, "hole_barrier_eV": 1.4, "work_of_separation_J_per_m2": 7.17, "shortest_distance_across_A": 1.31, "interface_dipole_eV": -1.3}, "standard_errors": {}, "definitions": {"electron_barrier_eV": "The substrate's conduction edge less the Fermi level.", "hole_barrier_eV": "The Fermi level less the substrate's valence edge.", "work_of_separation_J_per_m2": "The energy to part the interface into two relaxed slabs, with the film still strained.", "shortest_distance_across_A": "The shortest distance between an atom of the substrate and one of the film.", "interface_dipole_eV": "How far joining raises the film's levels against the substrate's, from where a common vacuum level puts them."}, "search": ["the learned potential PET-MAD, with D3's dispersion, relaxed 32 placings, and has a work of separation of 7.68 J/m² for this one", "Ag₂O₃ ends, before relaxing and in one cell of its face, in O, Ag at 0.5 Å, O at 1.1 Å, Ag at 1.7 Å", "WC ends, before relaxing and in one cell of its face, in WC, WC at 1.5 Å, WC at 2.9 Å"], "other_endings": [], "bonding": "shortest distance across 1.31 Å (C–O, the film's atom first); contacts within 1.17 times their covalent radii and 0.7 Å of both atoms' shortest: C–O 3.5 per nm² at 1.31–1.32 Å, W–O 14.1 per nm² at 1.95–2.01 Å, C–Ag 1.8 per nm² at 2.33 Å", "structure": {"cell_A": [[-5.431, -5.239, 0.0], [5.431, -5.239, 0.0], [0.0, 0.0, 48.0]], "symbols": "O Ag O Ag O O Ag O Ag O O Ag O Ag O O Ag O Ag O O Ag O Ag O O Ag O Ag O O Ag O Ag O O Ag O Ag O O Ag O Ag O O Ag O Ag O O Ag O Ag O O Ag O Ag O O Ag O Ag O O Ag O Ag O O Ag O Ag O O Ag O Ag O O Ag O Ag O O Ag O Ag O O Ag O Ag O O Ag O Ag O O Ag O Ag O W C W C W C W C W C W C W C W C W C W C W C W C W C W C W C W C W C W C W C W C W C W C W C W C W C W C W C W C W C W C W C W C", "substrate_atoms": 105, "positions_from_the_learned_potential_A": [[0.8, -2.61, 7.45], [-0.58, -1.3, 7.93], [-0.21, -5.21, 8.2], [0.99, -3.8, 9.02], [-1.24, -2.46, 9.6], [1.39, -5.06, 10.61], [3.62, -6.48, 11.1], [0.55, -2.62, 11.72], [-1.83, -4.02, 12.31], [3.21, -5.42, 12.76], [-1.32, -2.8, 13.86], [2.72, -6.62, 14.32], [1.47, -5.24, 14.93], [-0.9, -3.86, 15.53], [0.49, -2.44, 15.99], [-0.41, -5.06, 17.09], [0.0, -1.24, 17.55], [-1.25, -2.62, 18.15], [0.0, -4.0, 18.75], [5.02, -5.42, 19.21], [0.49, -2.8, 20.31], [-0.9, -1.38, 20.77], [-0.34, -5.24, 21.38], [0.91, -3.86, 21.98], [-1.32, -2.44, 22.44], [1.4, -5.06, 23.54], [3.6, -6.48, 23.99], [0.61, -2.65, 24.8], [-1.8, -4.02, 25.18], [3.2, -5.56, 25.75], [-1.56, -3.17, 26.96], [1.7, -6.9, 26.7], [2.31, -5.75, 29.34], [0.41, -4.57, 27.6], [0.14, -3.11, 29.31], [-1.01, -7.85, 7.45], [-2.39, -6.54, 7.93], [3.41, -5.21, 8.2], [-0.82, -9.04, 9.02], [2.38, -2.46, 9.6], [5.01, -5.06, 10.61], [-3.62, -6.48, 11.1], [-1.26, -7.86, 11.72], [1.79, -4.02, 12.31], [-4.03, -5.42, 12.76], [2.3, -2.8, 13.86], [0.91, -1.38, 14.32], [5.09, -5.24, 14.93], [2.72, -3.86, 15.53], [-1.32, -7.68, 15.99], [3.21, -5.06, 17.09], [-1.81, -6.47, 17.55], [2.37, -2.62, 18.15], [3.63, -4.0, 18.75], [-2.22, -5.42, 19.21], [-1.32, -8.04, 20.31], [-2.71, -6.62, 20.77], [3.28, -5.24, 21.38], [-0.9, -9.09, 21.98], [2.3, -2.44, 22.44], [5.02, -5.06, 23.54], [-3.65, -6.46, 24.03], [-1.3, -7.86, 24.64], [1.94, -4.08, 25.26], [-4.19, -5.49, 25.81], [2.27, -3.29, 27.11], [-0.18, -1.64, 26.69], [-0.41, -0.68, 29.21], [-1.51, -8.88, 28.66], [-0.38, -6.01, 29.21], [2.61, -7.85, 7.45], [1.23, -6.54, 7.93], [-3.83, -5.21, 8.2], [-2.63, -3.8, 9.02], [0.57, -7.7, 9.6], [-2.23, -5.06, 10.61], [-0.0, -6.48, 11.1], [2.36, -7.86, 11.72], [-0.02, -9.26, 12.31], [-0.41, -5.42, 12.76], [0.49, -8.04, 13.86], [-0.9, -6.62, 14.32], [-2.15, -5.24, 14.93], [0.91, -9.09, 15.53], [2.3, -7.68, 15.99], [-4.03, -5.06, 17.09], [1.81, -6.47, 17.55], [0.56, -7.86, 18.15], [-3.62, -4.0, 18.75], [1.4, -5.42, 19.21], [2.3, -8.04, 20.31], [0.91, -6.62, 20.77], [-3.96, -5.24, 21.38], [-2.71, -3.86, 21.98], [0.49, -7.68, 22.44], [-2.22, -5.06, 23.54], [-0.02, -6.46, 23.99], [2.33, -7.87, 24.62], [-0.08, -9.27, 25.26], [-0.51, -5.47, 25.72], [0.14, -8.41, 27.08], [-1.94, -6.83, 26.67], [-3.06, -6.09, 29.17], [-3.4, -4.49, 27.64], [-3.1, -3.01, 29.26], [0.99, -9.3, 40.55], [-3.08, -5.56, 40.5], [0.99, -1.32, 39.25], [-3.09, -3.06, 39.22], [0.99, -9.18, 37.75], [-3.09, -5.69, 37.75], [0.99, -1.33, 36.31], [-3.09, -3.07, 36.31], [0.99, -9.19, 34.84], [-3.09, -5.69, 34.84], [0.99, -1.33, 33.39], [-3.09, -3.07, 33.38], [0.98, -9.19, 31.93], [-3.09, -5.67, 31.91], [0.96, -1.41, 30.47], [-3.07, -3.05, 30.56], [3.71, -4.07, 40.55], [5.06, -5.56, 40.5], [3.71, -6.56, 39.25], [-0.37, -8.29, 39.22], [3.7, -3.94, 37.75], [-0.37, -0.45, 37.75], [3.7, -6.57, 36.31], [-0.37, -8.31, 36.31], [3.71, -3.96, 34.85], [-0.37, -0.46, 34.85], [3.7, -6.58, 33.4], [-0.37, -8.3, 33.41], [3.71, -3.94, 31.95], [-0.37, -0.45, 31.93], [3.68, -6.51, 30.5], [-0.38, -8.26, 30.61], [-1.73, -4.07, 40.55], [-0.37, -5.56, 40.5], [-1.73, -6.56, 39.25], [-0.37, -3.06, 39.22], [-1.73, -3.94, 37.75], [-0.37, -5.69, 37.75], [-1.73, -6.57, 36.31], [-0.37, -3.07, 36.31], [-1.73, -3.95, 34.84], [-0.37, -5.7, 34.85], [-1.73, -6.57, 33.39], [-0.37, -3.06, 33.39], [-1.72, -3.96, 31.92], [-0.37, -5.68, 31.93], [-1.73, -6.64, 30.48], [-0.36, -3.08, 30.52], [0.99, -4.07, 40.55], [2.35, -5.56, 40.5], [0.99, -6.56, 39.25], [2.35, -3.06, 39.22], [0.99, -3.94, 37.75], [2.34, -5.69, 37.75], [0.99, -6.57, 36.31], [2.34, -3.07, 36.31], [0.99, -3.95, 34.85], [2.35, -5.7, 34.85], [0.99, -6.58, 33.41], [2.35, -3.06, 33.43], [1.0, -3.95, 31.98], [2.33, -5.68, 31.98], [0.99, -6.6, 30.5], [2.35, -2.98, 30.75]], "relaxed_positions_A": [[0.8, -2.61, 7.45], [-0.58, -1.3, 7.93], [-0.21, -5.21, 8.2], [0.99, -3.8, 9.02], [-1.24, -2.46, 9.6], [1.39, -5.06, 10.61], [3.62, -6.48, 11.1], [0.55, -2.62, 11.72], [-1.83, -4.02, 12.31], [3.21, -5.42, 12.76], [-1.32, -2.8, 13.86], [2.72, -6.62, 14.32], [1.47, -5.24, 14.93], [-0.9, -3.86, 15.53], [0.49, -2.44, 15.99], [-0.41, -5.06, 17.09], [0.0, -1.24, 17.55], [-1.25, -2.62, 18.15], [0.0, -4.0, 18.75], [5.02, -5.42, 19.21], [0.49, -2.8, 20.31], [-0.9, -1.38, 20.77], [-0.34, -5.24, 21.38], [0.91, -3.86, 21.98], [-1.32, -2.44, 22.44], [1.4, -5.06, 23.54], [3.61, -6.48, 24.0], [0.62, -2.65, 24.83], [-1.8, -4.02, 25.17], [3.18, -5.58, 25.76], [-1.58, -3.18, 26.99], [1.74, -6.96, 26.77], [2.32, -6.03, 29.17], [0.4, -4.62, 27.57], [0.19, -3.25, 29.32], [-1.01, -7.85, 7.45], [-2.39, -6.54, 7.93], [3.41, -5.21, 8.2], [-0.82, -9.04, 9.02], [2.38, -2.46, 9.6], [5.01, -5.06, 10.61], [-3.62, -6.48, 11.1], [-1.26, -7.86, 11.72], [1.79, -4.02, 12.31], [-4.03, -5.42, 12.76], [2.3, -2.8, 13.86], [0.91, -1.38, 14.32], [5.09, -5.24, 14.93], [2.72, -3.86, 15.53], [-1.32, -7.68, 15.99], [3.21, -5.06, 17.09], [-1.81, -6.47, 17.55], [2.37, -2.62, 18.15], [3.63, -4.0, 18.75], [-2.22, -5.42, 19.21], [-1.32, -8.04, 20.31], [-2.71, -6.62, 20.77], [3.28, -5.24, 21.38], [-0.9, -9.09, 21.98], [2.3, -2.44, 22.44], [5.02, -5.06, 23.54], [-3.64, -6.47, 24.03], [-1.3, -7.86, 24.61], [1.94, -4.09, 25.27], [-4.22, -5.5, 25.78], [2.3, -3.31, 27.13], [-0.14, -1.68, 26.77], [-0.4, -0.75, 29.16], [-1.52, -8.99, 28.73], [-0.4, -6.09, 29.14], [2.61, -7.85, 7.45], [1.23, -6.54, 7.93], [-3.83, -5.21, 8.2], [-2.63, -3.8, 9.02], [0.57, -7.7, 9.6], [-2.23, -5.06, 10.61], [-0.0, -6.48, 11.1], [2.36, -7.86, 11.72], [-0.02, -9.26, 12.31], [-0.41, -5.42, 12.76], [0.49, -8.04, 13.86], [-0.9, -6.62, 14.32], [-2.15, -5.24, 14.93], [0.91, -9.09, 15.53], [2.3, -7.68, 15.99], [-4.03, -5.06, 17.09], [1.81, -6.47, 17.55], [0.56, -7.86, 18.15], [-3.62, -4.0, 18.75], [1.4, -5.42, 19.21], [2.3, -8.04, 20.31], [0.91, -6.62, 20.77], [-3.96, -5.24, 21.38], [-2.71, -3.86, 21.98], [0.49, -7.68, 22.44], [-2.22, -5.06, 23.54], [-0.02, -6.47, 23.99], [2.34, -7.86, 24.63], [-0.1, -9.28, 25.26], [-0.55, -5.5, 25.72], [0.11, -8.41, 27.07], [-1.88, -6.91, 26.69], [-3.1, -6.15, 29.12], [-3.29, -4.55, 27.57], [-3.69, -3.37, 29.4], [0.97, -9.39, 40.5], [-3.1, -5.64, 40.45], [0.97, -1.41, 39.2], [-3.11, -3.14, 39.17], [0.97, -9.26, 37.7], [-3.11, -5.78, 37.7], [0.97, -1.42, 36.26], [-3.11, -3.16, 36.26], [0.97, -9.28, 34.8], [-3.11, -5.77, 34.81], [0.97, -1.43, 33.36], [-3.11, -3.15, 33.36], [0.96, -9.26, 31.92], [-3.12, -5.76, 31.89], [0.97, -1.48, 30.44], [-3.1, -3.09, 30.54], [3.69, -4.15, 40.5], [5.04, -5.64, 40.45], [3.69, -6.64, 39.2], [-0.39, -8.38, 39.17], [3.68, -4.02, 37.7], [-0.39, -0.54, 37.7], [3.68, -6.66, 36.26], [-0.39, -8.4, 36.26], [3.68, -4.04, 34.81], [-0.39, -0.53, 34.81], [3.68, -6.66, 33.34], [-0.39, -8.39, 33.38], [3.68, -4.01, 31.9], [-0.37, -0.54, 31.88], [3.68, -6.6, 30.45], [-0.43, -8.28, 30.66], [-1.75, -4.15, 40.5], [-0.39, -5.64, 40.45], [-1.75, -6.64, 39.2], [-0.39, -3.14, 39.17], [-1.75, -4.02, 37.7], [-0.39, -5.78, 37.7], [-1.75, -6.66, 36.26], [-0.39, -3.16, 36.26], [-1.75, -4.03, 34.8], [-0.39, -5.76, 34.81], [-1.75, -6.65, 33.35], [-0.39, -3.15, 33.36], [-1.75, -4.05, 31.89], [-0.38, -5.76, 31.89], [-1.75, -6.64, 30.45], [-0.4, -3.09, 30.49], [0.97, -4.15, 40.5], [2.33, -5.64, 40.45], [0.97, -6.64, 39.2], [2.33, -3.14, 39.17], [0.97, -4.02, 37.7], [2.32, -5.78, 37.7], [0.97, -6.66, 36.26], [2.32, -3.16, 36.26], [0.97, -4.04, 34.81], [2.33, -5.77, 34.81], [0.96, -6.67, 33.36], [2.32, -3.15, 33.39], [0.97, -4.02, 31.92], [2.31, -5.79, 31.9], [0.96, -6.72, 30.45], [2.35, -3.04, 30.7]], "largest_force_eV_per_A": 0.027}, "notes_on_the_results": {"warnings": ["The slab of Ag₂O₃ carries a field, by which its levels are put 0.19 eV lower at the interface than in its middle. The values are less sure for that.", "The joined cell has rearranged, moving an atom of O in Ag₂O₃ by 1.9 Å, and another search could end elsewhere.", "The crystals have begun to react or mix, and the values include that. These atoms have lost at least half of their shortest bonds to their own crystal, and are bonded to the other: 4 O of Ag₂O₃ (from Ag to W) and 2 O of Ag₂O₃ (from Ag to C)."]}, "run_times": ["structure search with the learned potential PET-MAD and D3 (169 atoms): 529 s on 16 vCPUs (AMD EPYC).", "r²SCAN+rVV10 potentials and edges of a bulk crystal in our DFT code (10 atoms): 10 s on 16 vCPUs (Intel Xeon).", "HSE06 band edges of a bulk crystal in our DFT code (10 atoms): 29 s on 16 vCPUs (Intel Xeon).", "r²SCAN+rVV10 relaxation of a slab in our DFT code, 3 runs (64 to 169 atoms): 36 to 1,232 s each on 16 vCPUs (AMD EPYC, Intel Xeon).", "r²SCAN+rVV10 single point of a slab in our DFT code, 3 runs (64 to 169 atoms): 29 to 507 s each on 16 vCPUs (AMD EPYC)."]}